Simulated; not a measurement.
{"subject": "Diffusion of O along the Σ11 (113)[1-10] symmetric tilt boundary of Ag (fcc)", "series": ["Solutes and the host's own atoms diffusing along the Σ11 (113)[1-10] symmetric tilt boundary of Ag (fcc), in which the moving element changes", "Diffusion of O along grain boundaries of Ag (fcc), in which the boundary changes", "Diffusion of O along the Σ11 (113)[1-10] symmetric tilt boundary of metals, in which the host changes"], "method": "Plane-wave PAW r²SCAN, at a cutoff of 540 eV, with no spin–orbit coupling, zero-point energy, tunnelling or entropy. The periodic cell has 110 sites and one defect, 8.7 Å from its images. Its size is fixed, as are the atoms at its second boundary, 13.8 Å away. The perfect crystal's cell has 108 sites, and meshes that are about as dense. A learned potential proposed the defect's forms and the hops between them, some of several atoms at once, within about 4.5 Å of the boundary. An optimiser of ours then relaxed on r²SCAN's forces the forms that might be lowest, and the forms and saddles of the lowest routes, aiming at 0.03 eV/Å, on 6 k-points and with a Gaussian smearing of 0.25 eV. Those runs had no spin. Hops in which atoms pass from site to site in a ring round the cell were left out. Each relaxed hop was traced from end to end, in steps that move no atom by more than about 1 Å, so a short one may have no points but its ends and its top. No frequencies were calculated. Each energy is a single point on 30 k-points, with a search for lower electronic states, extrapolated from a smearing of 0.15 eV. There the program solves a few k-points and interpolates to the rest, and the search's trials take a coarser mesh. The other methods are such single points on r²SCAN's deciding structures, on 30 k-points, scaled to their own volume of Ag: PBEsol (510 eV, lengths × 0.9869) and RPBE (510 eV, lengths × 1.0255). Lengths, charges and moments are r²SCAN's. A route is a chain of hops that carries O on without end, at least partly along the named direction, and its migration barrier is its highest point over that defect's lowest form. Each activation energy counts from the lowest state in its own cell, so where the boundary binds the mover it can have a higher one than the crystal and still carry more. An activation energy adds the cost of forming that defect from the lowest state of O in the same cell, with the host's atoms taken from or given to the perfect crystal. O was made to travel only as an interstitial.", "known_errors": "In random cases without a gap, a second search, twice as hard and on another potential, changed the easiest direction's value by 0.03 eV on average (2% of the mean value), and by over 0.1 eV in 4 of 32, and the other direction's by 0.02 eV on average (1% of the mean value), and by over 0.1 eV in 3 of 32. In tests, mostly of metals' grain boundaries, a new search in a cell of about twice the area changed the easiest direction's value by 0.15 eV on average (8% of the mean value), and by over 0.1 eV in 7 of 12, and the other direction's by 0.13 eV on average (6% of the mean value), and by over 0.1 eV in 3 of 11. One ordered boundary or interface at 0 K isn't a real one, which is more disordered and has many routes.", "lab_check": "This sort missed its lab check, of activation energies in metals. Differences between guests in one metal were off by 0.41 eV, or 148% of their measured size. Differences between metals' self-diffusion were off by 0.50 eV, or 54% of their measured size. Most guests' measurements are of the triple product, which includes segregation, and were compared with the route's top over the guest in the perfect crystal. The median of three of our higher-energy boundaries stood for a polycrystal. Each was taken in its easiest direction, though a real polycrystal needs the harder ones too.", "clean_boundary": {"method": "r²SCAN", "crystal": "fcc", "sigma": 11, "disorientation_deg": 50.48, "energy_J_m2": 0.181, "excess_volume_A": 0.16, "work_of_separation_J_m2": 1.95, "roomiest_hole_radius_A": 2.21, "roomiest_hole_radius_in_the_bulk_A": 2.05, "repeat_in_coincidence_cells": 1, "found_by": "A search of 4,305 trials on interatomic potentials, ranked by the learned PET-MAD, varied the grains' slide, the boundary's number of atoms and its repeat, at the crystal's composition. r²SCAN relaxed the lowest candidates, and this is the lowest of those that ended soundly, or the simplest that ties with it."}, "doubts": ["Some of these results are doubtful; see the notes after them."], "in_the_perfect_crystal": [{"defect": "O on a site", "searched": {"PET-MAD": {"starts": 5, "forms": 1}, "r²SCAN": {"forms": 1}}, "forms": [{"form": "A", "O": {"neighbours_A": {"Ag": [2.29, 2.29, 2.31, 2.31]}, "next_atom_beyond_those_A": 3.04, "Voronoi_volume_A3": 16.0, "from_the_nearest_Ag_site_A": 1.06, "Bader_charge_e": -0.98}, "over_the_lowest_form_eV": {"r²SCAN": 0.0}}], "lowest_form_over_the_lowest_state_of_O_here_eV": {"r²SCAN": 0.38, "PBEsol": 0.25, "RPBE": 0.27}}, {"defect": "O as an interstitial", "searched": {"PET-MAD": {"starts": 23, "forms": 2, "paths": 8}, "r²SCAN": {"forms": 2, "paths": 1}}, "forms": [{"form": "A", "O": {"neighbours_A": {"Ag": [2.24, 2.25, 2.25, 2.25, 2.25, 2.25]}, "next_atom_beyond_those_A": 3.57, "Voronoi_volume_A3": 11.3, "Bader_charge_e": -1.06}, "over_the_lowest_form_eV": {"r²SCAN": 0.0}}, {"form": "B", "O": {"neighbours_A": {"Ag": [2.11, 2.11, 2.12, 2.12]}, "next_atom_beyond_those_A": 3.41, "Voronoi_volume_A3": 13.5, "Bader_charge_e": -1.02}, "over_the_lowest_form_eV": {"r²SCAN": 0.38}}], "lowest_form_over_the_lowest_state_of_O_here_eV": {"r²SCAN": 0.0, "PBEsol": 0.0, "RPBE": 0.0}, "main_hops": [{"hop": 1, "between_forms": ["A", "B"], "atoms_that_move_A": [["O", 1.78]], "O_at_the_top": {"neighbours_A": {"Ag": [2.1, 2.1, 2.11, 2.37]}, "next_atom_beyond_those_A": 2.85, "Voronoi_volume_A3": 12.8, "Bader_charge_e": -1.02}, "top_over_its_two_ends_eV": {"r²SCAN": [0.47, 0.09]}, "top_over_the_lowest_form_eV": {"r²SCAN": 0.47}}], "lowest_route_in_any_direction": {"hops_in_a_repeat": 2, "repeat_A": 2.9, "highest_hop": 1, "migration_barrier_eV": {"r²SCAN": 0.47, "PBEsol": 0.47, "RPBE": 0.36}}}], "at_the_boundary": [{"defect": "O on a site", "searched": {"PET-MAD": {"starts": 20, "forms": 5}, "r²SCAN": {"forms": 3}}, "forms": [{"form": "A", "O": {"height_A": 0.08, "neighbours_A": {"Ag": [2.28, 2.28, 2.3, 2.3, 2.37, 2.37]}, "next_atom_beyond_those_A": 2.89, "Voronoi_volume_A3": 13.2, "from_the_nearest_Ag_site_A": 2.13, "Bader_charge_e": -1.04}, "over_the_lowest_form_eV": {"r²SCAN": 0.0}}, {"form": "B", "O": {"height_A": 1.23, "neighbours_A": {"Ag": [2.28, 2.3, 2.36, 2.4, 2.65]}, "next_atom_beyond_those_A": 2.95, "Voronoi_volume_A3": 15.7, "from_the_nearest_Ag_site_A": 0.96, "Bader_charge_e": -0.99}, "over_the_lowest_form_eV": {"r²SCAN": 0.07}}], "lowest_form_over_the_lowest_state_of_O_here_eV": {"r²SCAN": 0.68, "PBEsol": 0.8, "RPBE": 0.49}}, {"defect": "O as an interstitial", "searched": {"PET-MAD": {"starts": 61, "forms": 13, "paths": 135}, "r²SCAN": {"forms": 3, "paths": 4, "further_tops_looked_at": 9}}, "forms": [{"form": "A", "O": {"height_A": 0.02, "neighbours_A": {"Ag": [2.31, 2.32, 2.33, 2.33, 2.34, 2.34]}, "next_atom_beyond_those_A": 2.83, "Voronoi_volume_A3": 11.9, "Bader_charge_e": -1.04}, "over_the_lowest_form_eV": {"r²SCAN": 0.0}}, {"form": "B", "O": {"height_A": 1.7, "neighbours_A": {"Ag": [2.21, 2.23, 2.23, 2.28, 2.28, 2.37]}, "next_atom_beyond_those_A": 3.52, "Voronoi_volume_A3": 11.7, "Bader_charge_e": -1.05}, "over_the_lowest_form_eV": {"r²SCAN": 0.43}}, {"form": "C", "O": {"height_A": 0.53, "neighbours_A": {"Ag": [2.14, 2.14, 2.16, 2.29, 2.41]}, "next_atom_beyond_those_A": 3.26, "Voronoi_volume_A3": 13.3, "Bader_charge_e": -1.03}, "over_the_lowest_form_eV": {"r²SCAN": 0.64}}], "lowest_form_over_the_lowest_state_of_O_here_eV": {"r²SCAN": 0.0, "PBEsol": 0.0, "RPBE": 0.0}, "main_hops": [{"hop": 1, "between_forms": ["A", "B"], "atoms_that_move_A": [["O", 2.82]], "O_at_the_top": {"height_A": 0.92, "neighbours_A": {"Ag": [2.13, 2.13, 2.13]}, "next_atom_beyond_those_A": 2.74, "Voronoi_volume_A3": 13.3, "Bader_charge_e": -1.01}, "top_over_its_two_ends_eV": {"r²SCAN": [0.71, 0.28]}, "top_over_the_lowest_form_eV": {"r²SCAN": 0.71}}, {"hop": 2, "between_forms": ["B", "C"], "atoms_that_move_A": [["O", 1.9]], "O_at_the_top": {"height_A": 0.81, "neighbours_A": {"Ag": [2.15, 2.16, 2.25, 2.26, 2.54, 2.72]}, "next_atom_beyond_those_A": 3.13, "Voronoi_volume_A3": 12.6, "Bader_charge_e": -1.04}, "top_over_its_two_ends_eV": {"r²SCAN": [0.28, 0.07]}, "top_over_the_lowest_form_eV": {"r²SCAN": 0.71}}, {"hop": 3, "between_forms": ["A", "C"], "atoms_that_move_A": [["O", 2.25]], "O_at_the_top": {"height_A": 0.88, "neighbours_A": {"Ag": [2.11, 2.11, 2.12, 2.42]}, "next_atom_beyond_those_A": 2.8, "Voronoi_volume_A3": 13.5, "Bader_charge_e": -1.02}, "top_over_its_two_ends_eV": {"r²SCAN": [0.78, 0.13]}, "top_over_the_lowest_form_eV": {"r²SCAN": 0.78}}], "lowest_route_along_[1-10]": {"hops_in_a_repeat": 2, "repeat_A": {"[1-10]": 2.9, "[33-2]": 0.0}, "highest_hop": 2, "migration_barrier_eV": {"r²SCAN": 0.71, "PBEsol": 0.81, "RPBE": 0.58}}, "lowest_route_along_[33-2]": {"hops_in_a_repeat": 3, "repeat_A": {"[1-10]": 1.45, "[33-2]": 4.81}, "highest_hop": 3, "migration_barrier_eV": {"r²SCAN": 0.78, "PBEsol": 0.86, "RPBE": 0.6}}}], "result": {"in the perfect crystal": {"carried_in_r²SCAN_by": "O as an interstitial", "activation_energy_eV": {"r²SCAN": 0.47, "PBEsol": 0.47, "RPBE": 0.36}}, "along [1-10]": {"carried_in_r²SCAN_by": "O as an interstitial", "activation_energy_eV": {"r²SCAN": 0.71, "PBEsol": 0.81, "RPBE": 0.58}}, "along [33-2]": {"carried_in_r²SCAN_by": "O as an interstitial", "activation_energy_eV": {"r²SCAN": 0.78, "PBEsol": 0.86, "RPBE": 0.6}}, "segregation_energy_eV_negative_if_bound": {"r²SCAN": -0.48, "PBEsol": -0.63, "RPBE": -0.4}, "easiest_top_over_the_lowest_state_in_the_perfect_crystal_eV": {"r²SCAN": 0.24, "PBEsol": 0.17, "RPBE": 0.18}, "easiest_direction_less_the_perfect_crystal_eV": {"r²SCAN": 0.24, "PBEsol": 0.33, "RPBE": 0.22}, "agreement": "The methods agree on the sign. In r²SCAN, PBEsol and RPBE the activation energy is higher along the boundary. They span 0.11 eV, or 33% of the largest.", "with_the_segregation_energy_counted": {"about": "That difference plus the segregation energy is the change in the activation energy of the flux of O, while it's dilute and in equilibrium with the perfect crystal. A strongly bound one soon fills its sites, and then gains less.", "easiest_direction_less_the_perfect_crystal_eV": {"r²SCAN": -0.24, "PBEsol": -0.3, "RPBE": -0.18}, "agreement": "The methods agree on the sign. In r²SCAN, PBEsol and RPBE that flux has a lower activation energy along the boundary. They span 0.12 eV, or 40% of the largest."}, "log10_rates": {"about": "The common logarithm of (kT/h) exp(−E/kT), per second, with that activation energy as E. The prefactor is assumed, and entropies and correlation are left out, so it may be off by a few powers of ten.", "at_100_C": {"easiest direction": {"r²SCAN": 3.3, "PBEsol": 2.0, "RPBE": 5.1, "spread": 3.1}, "perfect crystal": {"r²SCAN": 6.5, "PBEsol": 6.5, "RPBE": 8.0, "spread": 1.5}}, "at_400_C": {"easiest direction": {"r²SCAN": 7.8, "PBEsol": 7.1, "RPBE": 8.8, "spread": 1.7}, "perfect crystal": {"r²SCAN": 9.6, "PBEsol": 9.6, "RPBE": 10.5, "spread": 0.9}}}}, "structures": {"of": "O as an interstitial, at the boundary, relaxed in r²SCAN", "cell_A": [[7.2568, 4.8136, 0.0], [-7.2568, 4.8136, 0.0], [0.0, 0.0, 27.5464]], "boundary_at_z_A": 13.77, "symbols": "Ag Ag Ag Ag Ag Ag Ag Ag Ag Ag Ag Ag Ag Ag Ag Ag Ag Ag Ag Ag Ag Ag Ag Ag Ag Ag Ag Ag Ag Ag Ag Ag Ag Ag Ag Ag Ag Ag Ag Ag Ag Ag Ag Ag Ag Ag Ag Ag Ag Ag Ag Ag Ag Ag Ag Ag Ag Ag Ag Ag Ag Ag Ag Ag Ag Ag Ag Ag Ag Ag Ag Ag Ag Ag Ag Ag Ag Ag Ag Ag Ag Ag Ag Ag Ag Ag Ag Ag Ag Ag Ag Ag Ag Ag Ag Ag Ag Ag Ag Ag Ag Ag Ag Ag Ag Ag Ag Ag Ag Ag O", "lowest_form_A": [[-0.73, 7.23, 0.0], [-2.18, 5.03, 1.37], [-2.18, 5.03, 26.18], [2.18, 7.23, 0.0], [0.73, 5.03, 1.37], [0.73, 5.03, 26.18], [3.63, 2.42, 0.0], [2.18, 0.22, 1.37], [2.18, 0.22, 26.18], [5.08, 7.23, 0.0], [3.63, 5.03, 1.37], [3.63, 5.03, 26.18], [7.98, 7.23, 0.0], [6.53, 5.03, 1.37], [6.53, 5.03, 26.18], [-2.18, 7.65, 2.52], [-3.63, 5.47, 3.81], [-0.73, 8.09, 5.0], [-2.18, 5.91, 6.27], [-2.18, 8.53, 7.48], [-3.62, 6.36, 8.74], [-0.73, 8.98, 9.93], [-2.17, 6.8, 11.23], [-2.18, 9.41, 12.39], [-3.55, 7.34, 13.77], [-2.18, 9.41, 15.16], [-2.17, 6.8, 16.32], [-0.73, 8.97, 17.62], [-3.62, 6.35, 18.81], [-2.18, 8.53, 20.07], [-2.18, 5.91, 21.28], [-0.73, 8.09, 22.54], [-3.63, 5.47, 23.74], [-2.18, 7.65, 25.03], [0.73, 7.65, 2.52], [-0.73, 5.47, 3.81], [2.18, 8.09, 5.01], [0.73, 5.91, 6.27], [0.73, 8.54, 7.48], [-0.72, 6.36, 8.73], [2.18, 8.98, 9.94], [0.73, 6.79, 11.23], [0.66, 9.36, 12.35], [-0.7, 7.19, 13.78], [0.66, 9.35, 15.2], [0.73, 6.78, 16.33], [2.18, 8.97, 17.61], [-0.72, 6.35, 18.82], [0.73, 8.53, 20.07], [0.73, 5.91, 21.28], [2.18, 8.09, 22.54], [-0.73, 5.47, 23.74], [0.73, 7.65, 25.03], [2.18, 2.84, 2.52], [0.73, 0.66, 3.81], [3.63, 3.28, 5.0], [2.18, 1.1, 6.27], [2.18, 3.72, 7.47], [0.72, 1.54, 8.74], [3.63, 4.16, 9.94], [2.18, 1.99, 11.2], [2.18, 4.59, 12.38], [0.64, 2.52, 13.77], [2.18, 4.59, 15.17], [2.18, 1.99, 16.35], [3.63, 4.15, 17.61], [0.72, 1.54, 18.81], [2.18, 3.72, 20.08], [2.18, 1.1, 21.28], [3.63, 3.28, 22.54], [0.73, 0.66, 23.74], [2.18, 2.84, 25.03], [3.63, 7.65, 2.52], [2.18, 5.47, 3.81], [5.08, 8.09, 5.0], [3.63, 5.91, 6.27], [3.63, 8.54, 7.48], [2.18, 6.35, 8.74], [5.08, 8.98, 9.93], [3.62, 6.79, 11.23], [3.7, 9.36, 12.35], [2.18, 7.14, 13.78], [3.7, 9.35, 15.2], [3.62, 6.78, 16.33], [5.08, 8.97, 17.62], [2.18, 6.35, 18.82], [3.63, 8.53, 20.07], [3.63, 5.91, 21.28], [5.08, 8.09, 22.54], [2.18, 5.47, 23.74], [3.63, 7.65, 25.03], [6.53, 7.65, 2.52], [5.08, 5.47, 3.81], [7.98, 8.09, 5.0], [6.53, 5.91, 6.27], [6.53, 8.53, 7.48], [5.08, 6.36, 8.73], [7.98, 8.97, 9.94], [6.53, 6.8, 11.23], [6.54, 9.41, 12.39], [5.06, 7.19, 13.78], [6.54, 9.41, 15.16], [6.53, 6.8, 16.32], [7.98, 8.97, 17.61], [5.08, 6.35, 18.82], [6.53, 8.53, 20.07], [6.53, 5.91, 21.28], [7.98, 8.09, 22.54], [5.08, 5.47, 23.74], [6.53, 7.65, 25.03], [2.18, 0.79, 13.79]], "top_of_the_easiest_route_A": [[-0.73, 7.23, 0.0], [-2.18, 5.03, 1.37], [-2.18, 5.03, 26.18], [2.18, 7.23, 0.0], [0.73, 5.03, 1.37], [0.73, 5.03, 26.18], [3.63, 2.42, 0.0], [2.18, 0.22, 1.37], [2.18, 0.22, 26.18], [5.08, 7.23, 0.0], [3.63, 5.03, 1.37], [3.63, 5.03, 26.18], [7.98, 7.23, 0.0], [6.53, 5.03, 1.37], [6.53, 5.03, 26.18], [-2.14, 7.64, 2.52], [-3.57, 5.45, 3.8], [-0.64, 8.06, 5.0], [-2.07, 5.86, 6.26], [-2.04, 8.48, 7.47], [-3.47, 6.29, 8.72], [-0.54, 8.88, 9.91], [-1.99, 6.66, 11.2], [-1.93, 9.25, 12.34], [-3.44, 7.22, 13.68], [-2.46, 9.43, 15.13], [-2.32, 6.86, 16.33], [-0.91, 9.04, 17.62], [-3.78, 6.42, 18.83], [-2.31, 8.59, 20.09], [-2.28, 5.96, 21.3], [-0.81, 8.12, 22.56], [-3.68, 5.49, 23.74], [-2.21, 7.66, 25.04], [0.76, 7.64, 2.52], [-0.67, 5.45, 3.81], [2.26, 8.06, 5.0], [0.83, 5.87, 6.26], [0.87, 8.48, 7.47], [-0.57, 6.28, 8.72], [2.37, 8.91, 9.98], [0.9, 6.72, 11.22], [0.95, 9.36, 12.4], [-0.65, 7.09, 13.75], [0.36, 9.45, 15.11], [0.55, 6.85, 16.33], [1.96, 9.04, 17.62], [-0.89, 6.43, 18.83], [0.59, 8.59, 20.09], [0.62, 5.96, 21.29], [2.1, 8.12, 22.55], [-0.78, 5.49, 23.74], [0.69, 7.66, 25.03], [2.21, 2.83, 2.52], [0.78, 0.64, 3.8], [3.71, 3.25, 5.0], [2.29, 1.05, 6.25], [2.31, 3.67, 7.47], [0.9, 1.47, 8.7], [3.81, 4.09, 9.93], [2.4, 1.9, 11.2], [2.42, 4.55, 12.4], [1.05, 2.29, 13.75], [1.9, 4.65, 15.13], [1.94, 2.16, 16.45], [3.46, 4.24, 17.63], [0.57, 1.6, 18.87], [2.04, 3.78, 20.08], [2.08, 1.14, 21.3], [3.54, 3.31, 22.55], [0.67, 0.68, 23.75], [2.14, 2.84, 25.04], [3.66, 7.64, 2.51], [2.23, 5.45, 3.81], [5.16, 8.06, 5.01], [3.73, 5.87, 6.27], [3.76, 8.49, 7.49], [2.33, 6.3, 8.74], [5.26, 8.89, 9.97], [3.83, 6.72, 11.23], [3.89, 9.32, 12.47], [2.12, 7.13, 13.73], [3.14, 9.8, 15.18], [3.43, 6.81, 16.44], [4.88, 9.06, 17.62], [2.02, 6.42, 18.84], [3.49, 8.59, 20.08], [3.52, 5.95, 21.3], [4.99, 8.12, 22.55], [2.12, 5.49, 23.74], [3.59, 7.66, 25.03], [6.56, 7.64, 2.52], [5.13, 5.45, 3.81], [8.06, 8.06, 5.01], [6.64, 5.87, 6.26], [6.66, 8.48, 7.48], [5.23, 6.29, 8.72], [8.17, 8.91, 9.93], [6.78, 6.69, 11.12], [6.81, 9.3, 12.41], [5.62, 6.87, 13.58], [6.26, 9.4, 15.14], [6.36, 6.84, 16.38], [7.76, 9.07, 17.62], [4.93, 6.42, 18.85], [6.39, 8.6, 20.09], [6.42, 5.96, 21.31], [7.9, 8.12, 22.55], [5.02, 5.49, 23.75], [6.5, 7.66, 25.03], [-3.21, 3.12, 14.58]]}, "notes_on_the_results": {"doubts": ["For O as an interstitial, at the boundary: at its highest point along [1-10] the two sides have sheared by 0.5 Å, which one defect couldn't do to a wide boundary, so that barrier may depend on the cell's width."]}, "run_times": ["search for forms and paths on the learned potential PET-MAD, 13 runs (108 to 111 atoms): 2 to 357 s each on 8 vCPUs (AMD EPYC, Intel Xeon).", "search for forms and paths on the learned potential PET-MAD (111 atoms): 859 s on 16 vCPUs (AMD EPYC).", "r²SCAN relaxations of forms, paths and saddles in the DFT code, 12 runs (110 to 111 atoms): 126 to 1,226 s each on 16 vCPUs (AMD EPYC, Intel Xeon).", "r²SCAN single point, with a search for lower electronic states, in the DFT code, 12 runs (108 to 111 atoms): 42 to 57 s each on one H100.", "PBEsol stresses of the perfect crystal, for its lattice, in the DFT code (1 atoms): 7 s on 16 vCPUs (AMD EPYC).", "PBEsol single point, with a search for lower electronic states, in the DFT code, 7 runs (108 to 111 atoms): 24 to 27 s each on one H100.", "RPBE stresses of the perfect crystal, for its lattice, in the DFT code (1 atoms): 5 s on 16 vCPUs (AMD EPYC).", "RPBE single point, with a search for lower electronic states, in the DFT code, 7 runs (108 to 111 atoms): 18 to 38 s each on one H100.", "r²SCAN single point, with a search for lower electronic states, in the DFT code, 2 runs (108 to 110 atoms): 299 to 809 s each on 16 vCPUs (Intel Xeon 6975P-C).", "PBEsol single point, with a search for lower electronic states, in the DFT code, 2 runs (108 to 110 atoms): 161 to 480 s each on 16 vCPUs (AMD EPYC 9755).", "RPBE single point, with a search for lower electronic states, in the DFT code, 2 runs (108 to 110 atoms): 190 to 523 s each on 16 vCPUs (AMD EPYC 9755, Intel Xeon 6975P-C).", "r²SCAN relaxations of forms, paths and saddles in the DFT code, 4 runs (108 to 109 atoms): 285 to 956 s each on 8 vCPUs (Intel Xeon)."]}